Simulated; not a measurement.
{"material": "Fd-3m Ge(100) on F-43m SiC(110)", "family": "junctions of semiconductors and insulators", "design": {"substrate": "SiC", "film": "Ge", "fit": 1}, "method": "One abrupt interface between two stoichiometric slabs in vacuum, at 0 K, with the film strained to the substrate. Each crystal was relaxed beforehand in r²SCAN+rVV10 in VASP. The learned potential PET-MAD ranked its faces and endings, and with D3 chose the arrangement, and but for a ferromagnet set the film's thinning and inner displacements and each slab's far face, which DFT holds as they are. r²SCAN+rVV10 in our DFT code (PAW, 480 eV, dipole correction) relaxed up to 6 Å on each side of the interface, and the same atoms of each slab alone, for up to three pairs of endings. The values are those of the pair with the highest work of separation less what its two cuts cost in the potential. Band edges are those of the unstrained bulk crystals in HSE06, plus any spin–orbit shift from r²SCAN in VASP, lined up by the atoms' potentials in each slab's middle, and followed to the interface along any field there.", "check_against_measurements": {"summary": "The valence offsets were compared with published measurements on 103 pairs, whatever face was measured, and the conduction offsets on 40, many of them derived from measured gaps. They were 0.91 and 0.93 eV off (root mean square). Half of the valence offsets were within 0.38 eV, but 19 missed by over 1 eV, and the worst by 3.9 eV. Sorted afterwards, those with a face that is said to be made neutral by a partly filled plane, or with a warning of a field, did no better than predicting no change, and those with a gap of over 6 eV were about 1.2 eV off. The work and the dipole are unchecked. About a fifth of the library was added after this comparison: most of its magnets, ordered alloys and semimetals, every crystal of over 24 atoms, and those with Pr, Nd or a noble gas.", "properties": {"valence offset": {"bar": "missed, with a mean error in a change of 0.92 eV, against a bar of 0.35 and 1.76 for predicting no change", "least_change_taken_as_resolved": "0.95 eV"}, "conduction offset": {"bar": "missed, with a mean error in a change of 0.70 eV, against a bar of 0.35 and 1.42 for predicting no change", "least_change_taken_as_resolved": "0.95 eV"}}}, "known_limit": "Our DFT code often warns that a k-mesh, which is shifted off Γ, lacks the crystal's symmetry. For 107 bulk crystals with that warning, the HSE06 gaps were within 0.1 eV of VASP's. Its effect on the slabs is untested. A slab of diamond, Si, Ge or a Si–Ge alloy has its far face, away from the interface, capped with hydrogen, which the counts of atoms include.", "warnings": ["Nothing tests whether the two crystals would react, or whether this interface could be grown. Other faces, endings or oxygen contents can give very different values."], "substrate": {"formula": "SiC", "space_group": "F-43m", "lattice_lengths_A": [4.35, 4.35, 4.35], "face": "(110)", "cells_in_the_ending": 1, "outer_planes_before_relaxing": "SiC, SiC at 1.5 Å", "hse06_gap_eV": 2.22, "spin_orbit_coupling_included": false, "bare_ionisation_energy_eV": 6.71, "bare_electron_affinity_eV": 4.49}, "film": {"formula": "Ge", "space_group": "Fd-3m", "lattice_lengths_A": [5.658, 5.658, 5.658], "face": "(100)", "cells_in_the_ending": 1, "outer_planes_before_relaxing": "Ge, Ge at 1.4 Å, Ge at 2.8 Å", "hse06_gap_eV": 0.67, "spin_orbit_coupling_included": true, "bare_ionisation_energy_eV": 4.45, "bare_electron_affinity_eV": 3.78}, "fit": "5 cells of Ge(100) on 6 of SiC(110), with [031] along [001], in 80.3 Å² and 234 atoms; the film is strained by +3.2% and −2.7% in the plane and +0.0% along its normal", "values": {"valence_offset_eV": 1.68, "conduction_offset_eV": 0.12, "work_of_separation_J_per_m2": 2.26, "shortest_distance_across_A": 2.01, "interface_dipole_eV": -0.58, "alignment": "between types I and II, as the two conduction edges are nearly level"}, "standard_errors": {}, "definitions": {"valence_offset_eV": "The film's valence edge less the substrate's.", "conduction_offset_eV": "The film's conduction edge less the substrate's.", "work_of_separation_J_per_m2": "The energy to part the interface into two relaxed slabs, with the film still strained.", "shortest_distance_across_A": "The shortest distance between an atom of the substrate and one of the film.", "interface_dipole_eV": "How far joining raises the film's levels against the substrate's, from where a common vacuum level puts them."}, "search": ["the learned potential PET-MAD, with D3's dispersion, relaxed 32 placings, and has a work of separation of 2.17 J/m² for this one", "SiC ends, before relaxing and in one cell of its face, in SiC, SiC at 1.5 Å", "Ge ends, before relaxing and in one cell of its face, in Ge, Ge at 1.4 Å, Ge at 2.8 Å"], "other_endings": [], "bonding": "shortest distance across 2.01 Å (Ge–C, the film's atom first); contacts within 1.17 times their covalent radii and 0.7 Å of both atoms' shortest: Ge–C 5.0 per nm² at 2.01–2.13 Å, Ge–Si 6.2 per nm² at 2.33–2.69 Å", "structure": {"cell_A": [[0.0, 8.701, 0.0], [-9.228, 0.0, 0.0], [0.0, 0.0, 53.76]], "symbols": "Si C Si C Si C Si C Si C Si C Si C Si C Si C Si C Si C Si C Si C Si C Si C Si C Si C Si C Si C Si C Si C Si C Si C Si C Si C Si C Si C Si C Si C Si C Si C Si C Si C Si C Si C Si C Si C Si C Si C Si C Si C Si C Si C Si C Si C Si C Si C Si C Si C Si C Si C Si C Si C Si C Si C Si C Si C Si C Si C Si C Si C Si C Si C Si C Si C Si C Si C Si C Si C Si C Si C Si C Ge Ge Ge Ge Ge Ge Ge Ge Ge Ge Ge Ge Ge Ge Ge Ge H H Ge Ge Ge Ge Ge Ge Ge Ge Ge Ge Ge Ge Ge Ge Ge Ge H H Ge Ge Ge Ge Ge Ge Ge Ge Ge Ge Ge Ge Ge Ge Ge Ge H H Ge Ge Ge Ge Ge Ge Ge Ge Ge Ge Ge Ge Ge Ge Ge Ge H H Ge Ge Ge Ge Ge Ge Ge Ge Ge Ge Ge Ge Ge Ge Ge Ge H H", "substrate_atoms": 144, "positions_from_the_learned_potential_A": [[-4.62, 1.95, 6.79], [-6.15, 1.13, 6.55], [-6.15, 0.0, 8.02], [-4.62, 3.29, 8.06], [-4.62, 2.17, 9.63], [-6.15, 1.08, 9.6], [-6.15, 0.0, 11.14], [-4.62, 3.27, 11.14], [-4.61, 2.18, 12.68], [-6.15, 1.09, 12.68], [-6.15, 0.0, 14.22], [-4.61, 3.26, 14.22], [-4.61, 2.18, 15.76], [-6.15, 1.09, 15.76], [-6.15, 0.0, 17.29], [-4.61, 3.26, 17.29], [-4.61, 2.18, 18.84], [-6.15, 1.1, 18.82], [-6.15, 0.01, 20.35], [-4.6, 3.26, 20.39], [-4.61, 2.18, 21.95], [-6.17, 1.17, 21.86], [-6.17, 0.06, 23.34], [-4.66, 3.4, 23.46], [-4.62, 6.3, 6.79], [-6.15, 5.48, 6.55], [-6.15, 4.35, 8.02], [-4.62, 7.64, 8.06], [-4.62, 6.52, 9.63], [-6.15, 5.43, 9.6], [-6.15, 4.35, 11.14], [-4.62, 7.62, 11.14], [-4.61, 6.53, 12.68], [-6.15, 5.44, 12.68], [-6.15, 4.35, 14.22], [-4.61, 7.61, 14.22], [-4.61, 6.53, 15.76], [-6.15, 5.44, 15.76], [-6.15, 4.35, 17.29], [-4.61, 7.61, 17.29], [-4.62, 6.53, 18.83], [-6.15, 5.43, 18.82], [-6.15, 4.33, 20.35], [-4.63, 7.62, 20.35], [-4.65, 6.54, 21.91], [-6.16, 5.43, 21.86], [-6.22, 4.41, 23.42], [-4.69, 7.66, 23.36], [-1.54, 1.95, 6.79], [-3.08, 1.13, 6.55], [-3.08, 0.0, 8.02], [-1.54, 3.29, 8.06], [-1.54, 2.17, 9.63], [-3.08, 1.08, 9.6], [-3.08, 0.0, 11.14], [-1.54, 3.27, 11.14], [-1.54, 2.18, 12.68], [-3.08, 1.09, 12.68], [-3.08, 0.0, 14.22], [-1.54, 3.26, 14.22], [-1.54, 2.18, 15.76], [-3.08, 1.09, 15.76], [-3.08, 0.0, 17.29], [-1.54, 3.26, 17.29], [-1.54, 2.17, 18.83], [-3.08, 1.08, 18.84], [-3.09, 8.7, 20.38], [-1.54, 3.24, 20.37], [-1.55, 2.13, 21.95], [-3.08, 1.05, 21.96], [-3.08, 8.56, 23.49], [-1.58, 3.23, 23.38], [-1.54, 6.3, 6.79], [-3.08, 5.48, 6.55], [-3.08, 4.35, 8.02], [-1.54, 7.64, 8.06], [-1.54, 6.52, 9.63], [-3.08, 5.43, 9.6], [-3.08, 4.35, 11.14], [-1.54, 7.62, 11.14], [-1.54, 6.53, 12.68], [-3.08, 5.44, 12.68], [-3.08, 4.35, 14.22], [-1.54, 7.61, 14.22], [-1.54, 6.53, 15.76], [-3.08, 5.44, 15.76], [-3.08, 4.35, 17.29], [-1.54, 7.61, 17.29], [-1.54, 6.53, 18.83], [-3.07, 5.44, 18.84], [-3.06, 4.35, 20.36], [-1.54, 7.62, 20.38], [-1.5, 6.53, 21.91], [-3.07, 5.5, 21.92], [-3.03, 4.24, 23.28], [-1.43, 7.54, 23.54], [-7.69, 1.95, 6.79], [-0.0, 1.13, 6.55], [-0.0, 0.0, 8.02], [-7.69, 3.29, 8.06], [-7.69, 2.17, 9.63], [-0.0, 1.08, 9.6], [-0.0, 0.0, 11.14], [-7.69, 3.27, 11.14], [-7.69, 2.18, 12.68], [0.0, 1.09, 12.68], [-9.23, 0.0, 14.22], [-7.69, 3.26, 14.22], [-7.69, 2.18, 15.76], [-9.23, 1.09, 15.76], [-9.23, 0.0, 17.29], [-7.69, 3.26, 17.29], [-7.69, 2.17, 18.82], [-0.0, 1.09, 18.83], [-9.22, 8.7, 20.36], [-7.7, 3.27, 20.34], [-7.72, 2.22, 21.88], [-9.21, 1.06, 21.93], [-9.11, 8.62, 23.45], [-7.76, 3.31, 23.46], [-7.69, 6.3, 6.79], [-0.0, 5.48, 6.55], [-0.0, 4.35, 8.02], [-7.69, 7.64, 8.06], [-7.69, 6.52, 9.63], [-0.0, 5.43, 9.6], [-0.0, 4.35, 11.14], [-7.69, 7.62, 11.14], [-7.69, 6.53, 12.68], [0.0, 5.44, 12.68], [-9.23, 4.35, 14.22], [-7.69, 7.61, 14.22], [-7.69, 6.53, 15.76], [-9.23, 5.44, 15.76], [-9.23, 4.35, 17.29], [-7.69, 7.61, 17.29], [-7.69, 6.52, 18.82], [-0.01, 5.44, 18.82], [-0.01, 4.34, 20.35], [-7.69, 7.62, 20.35], [-7.68, 6.51, 21.86], [-9.22, 5.44, 21.87], [-0.13, 4.31, 23.4], [-7.57, 7.57, 23.38], [-0.09, 3.81, 46.26], [-1.94, 2.94, 44.91], [-1.01, 1.2, 43.47], [-8.4, 2.07, 42.08], [-0.1, 3.81, 40.64], [-7.48, 4.68, 39.25], [-6.56, 2.94, 37.81], [-8.4, 2.07, 36.42], [-0.1, 3.81, 34.98], [-1.94, 2.94, 33.6], [-1.02, 1.2, 32.15], [-8.4, 2.07, 30.77], [-0.07, 3.83, 29.34], [-1.82, 3.06, 27.83], [-0.86, 1.33, 26.36], [-7.78, 1.76, 24.81], [-8.89, 2.71, 47.21], [-0.53, 4.91, 47.2], [-5.63, 5.55, 46.26], [-7.47, 4.68, 44.91], [-6.55, 2.94, 43.47], [-4.71, 3.81, 42.08], [-5.63, 5.55, 40.64], [-3.79, 6.42, 39.25], [-2.86, 4.68, 37.81], [-4.71, 3.81, 36.42], [-5.63, 5.55, 34.98], [-7.48, 4.68, 33.6], [-6.56, 2.94, 32.15], [-4.71, 3.81, 30.77], [-5.63, 5.53, 29.3], [-7.5, 4.67, 27.91], [-6.51, 2.8, 26.64], [-4.38, 2.96, 25.4], [-5.2, 4.45, 47.21], [-6.06, 6.65, 47.2], [-7.47, 0.33, 46.26], [-0.09, 8.16, 44.91], [-8.4, 6.42, 43.47], [-6.55, 7.29, 42.08], [-7.48, 0.33, 40.64], [-5.63, 1.2, 39.25], [-4.71, 8.16, 37.81], [-6.56, 7.29, 36.42], [-7.48, 0.33, 34.98], [-0.1, 8.16, 33.6], [-8.4, 6.42, 32.15], [-6.56, 7.29, 30.77], [-7.53, 0.3, 29.4], [-0.1, 8.25, 27.91], [-8.39, 6.48, 26.51], [-6.48, 6.57, 24.85], [-7.05, 7.93, 47.21], [-7.91, 1.43, 47.2], [-3.78, 2.07, 46.26], [-5.63, 1.2, 44.91], [-4.71, 8.16, 43.47], [-2.86, 0.33, 42.08], [-3.79, 2.07, 40.64], [-1.94, 2.94, 39.25], [-1.02, 1.2, 37.81], [-2.86, 0.33, 36.42], [-3.79, 2.07, 34.98], [-5.63, 1.2, 33.6], [-4.71, 8.16, 32.15], [-2.86, 0.33, 30.77], [-3.72, 2.1, 29.28], [-5.66, 1.08, 28.09], [-4.89, 8.07, 26.51], [-3.14, 0.86, 25.57], [-3.36, 0.97, 47.21], [-4.22, 3.17, 47.2], [-1.94, 7.29, 46.26], [-3.78, 6.42, 44.91], [-2.86, 4.68, 43.47], [-1.02, 5.55, 42.08], [-1.94, 7.29, 40.64], [-0.1, 8.16, 39.25], [-8.4, 6.42, 37.81], [-1.02, 5.55, 36.42], [-1.94, 7.29, 34.98], [-3.79, 6.42, 33.6], [-2.86, 4.68, 32.15], [-1.02, 5.55, 30.77], [-1.95, 7.29, 29.28], [-3.8, 6.38, 27.87], [-2.82, 4.78, 26.28], [-0.99, 5.99, 24.91], [-1.51, 6.19, 47.21], [-2.37, 8.39, 47.2]], "relaxed_positions_A": [[-4.62, 1.95, 6.79], [-6.15, 1.13, 6.55], [-6.15, 0.0, 8.02], [-4.62, 3.29, 8.06], [-4.62, 2.17, 9.63], [-6.15, 1.08, 9.6], [-6.15, 0.0, 11.14], [-4.62, 3.27, 11.14], [-4.61, 2.18, 12.68], [-6.15, 1.09, 12.68], [-6.15, 0.0, 14.22], [-4.61, 3.26, 14.22], [-4.61, 2.18, 15.76], [-6.15, 1.09, 15.76], [-6.15, 0.0, 17.29], [-4.61, 3.26, 17.29], [-4.61, 2.17, 18.84], [-6.15, 1.1, 18.82], [-6.16, 0.02, 20.36], [-4.6, 3.26, 20.4], [-4.61, 2.18, 21.97], [-6.17, 1.17, 21.87], [-6.21, 0.08, 23.35], [-4.65, 3.39, 23.48], [-4.62, 6.3, 6.79], [-6.15, 5.48, 6.55], [-6.15, 4.35, 8.02], [-4.62, 7.64, 8.06], [-4.62, 6.52, 9.63], [-6.15, 5.43, 9.6], [-6.15, 4.35, 11.14], [-4.62, 7.62, 11.14], [-4.61, 6.53, 12.68], [-6.15, 5.44, 12.68], [-6.15, 4.35, 14.22], [-4.61, 7.61, 14.22], [-4.61, 6.53, 15.76], [-6.15, 5.44, 15.76], [-6.15, 4.35, 17.29], [-4.61, 7.61, 17.29], [-4.62, 6.53, 18.83], [-6.15, 5.43, 18.83], [-6.15, 4.33, 20.36], [-4.63, 7.62, 20.36], [-4.66, 6.56, 21.91], [-6.16, 5.42, 21.86], [-6.21, 4.43, 23.44], [-4.74, 7.63, 23.43], [-1.54, 1.95, 6.79], [-3.08, 1.13, 6.55], [-3.08, 0.0, 8.02], [-1.54, 3.29, 8.06], [-1.54, 2.17, 9.63], [-3.08, 1.08, 9.6], [-3.08, 0.0, 11.14], [-1.54, 3.27, 11.14], [-1.54, 2.18, 12.68], [-3.08, 1.09, 12.68], [-3.08, 0.0, 14.22], [-1.54, 3.26, 14.22], [-1.54, 2.18, 15.76], [-3.08, 1.09, 15.76], [-3.08, 0.0, 17.29], [-1.54, 3.26, 17.29], [-1.54, 2.17, 18.84], [-3.08, 1.08, 18.84], [-3.09, 8.7, 20.4], [-1.54, 3.23, 20.39], [-1.56, 2.12, 21.98], [-3.09, 1.02, 21.98], [-3.1, 8.53, 23.52], [-1.58, 3.24, 23.4], [-1.54, 6.3, 6.79], [-3.08, 5.48, 6.55], [-3.08, 4.35, 8.02], [-1.54, 7.64, 8.06], [-1.54, 6.52, 9.63], [-3.08, 5.43, 9.6], [-3.08, 4.35, 11.14], [-1.54, 7.62, 11.14], [-1.54, 6.53, 12.68], [-3.08, 5.44, 12.68], [-3.08, 4.35, 14.22], [-1.54, 7.61, 14.22], [-1.54, 6.53, 15.76], [-3.08, 5.44, 15.76], [-3.08, 4.35, 17.29], [-1.54, 7.61, 17.29], [-1.54, 6.53, 18.84], [-3.07, 5.44, 18.84], [-3.06, 4.35, 20.38], [-1.54, 7.63, 20.39], [-1.49, 6.53, 21.93], [-3.08, 5.51, 21.94], [-3.04, 4.23, 23.26], [-1.44, 7.54, 23.57], [-7.69, 1.95, 6.79], [-0.0, 1.13, 6.55], [-0.0, 0.0, 8.02], [-7.69, 3.29, 8.06], [-7.69, 2.17, 9.63], [-0.0, 1.08, 9.6], [-0.0, 0.0, 11.14], [-7.69, 3.27, 11.14], [-7.69, 2.18, 12.68], [0.0, 1.09, 12.68], [-9.23, 0.0, 14.22], [-7.69, 3.26, 14.22], [-7.69, 2.18, 15.76], [-9.23, 1.09, 15.76], [-9.23, 0.0, 17.29], [-7.69, 3.26, 17.29], [-7.7, 2.17, 18.83], [-0.0, 1.09, 18.84], [-9.23, 8.7, 20.38], [-7.7, 3.27, 20.35], [-7.72, 2.23, 21.91], [-9.21, 1.06, 21.96], [-9.11, 8.6, 23.46], [-7.75, 3.31, 23.49], [-7.69, 6.3, 6.79], [-0.0, 5.48, 6.55], [-0.0, 4.35, 8.02], [-7.69, 7.64, 8.06], [-7.69, 6.52, 9.63], [-0.0, 5.43, 9.6], [-0.0, 4.35, 11.14], [-7.69, 7.62, 11.14], [-7.69, 6.53, 12.68], [0.0, 5.44, 12.68], [-9.23, 4.35, 14.22], [-7.69, 7.61, 14.22], [-7.69, 6.53, 15.76], [-9.23, 5.44, 15.76], [-9.23, 4.35, 17.29], [-7.69, 7.61, 17.29], [-7.69, 6.52, 18.83], [-0.01, 5.44, 18.83], [-0.01, 4.34, 20.36], [-7.69, 7.62, 20.36], [-7.68, 6.5, 21.87], [-9.22, 5.43, 21.87], [-0.12, 4.32, 23.42], [-7.58, 7.55, 23.4], [-0.01, 3.86, 46.28], [-1.85, 2.98, 44.93], [-0.93, 1.24, 43.5], [-8.31, 2.12, 42.11], [-0.01, 3.85, 40.66], [-7.39, 4.72, 39.28], [-6.47, 2.98, 37.84], [-8.32, 2.11, 36.45], [-0.01, 3.85, 35.01], [-1.86, 2.98, 33.62], [-0.93, 1.24, 32.18], [-8.32, 2.11, 30.79], [0.01, 3.87, 29.37], [-1.75, 3.11, 27.84], [-0.84, 1.3, 26.43], [-7.69, 1.77, 24.83], [-8.81, 2.76, 47.24], [-0.44, 4.96, 47.23], [-5.54, 5.6, 46.28], [-7.39, 4.72, 44.93], [-6.47, 2.98, 43.5], [-4.62, 3.86, 42.11], [-5.55, 5.59, 40.66], [-3.7, 6.46, 39.28], [-2.78, 4.72, 37.84], [-4.63, 3.85, 36.45], [-5.55, 5.59, 35.01], [-7.39, 4.72, 33.62], [-6.47, 2.98, 32.18], [-4.63, 3.85, 30.79], [-5.56, 5.57, 29.34], [-7.44, 4.73, 27.94], [-6.46, 2.85, 26.67], [-4.33, 2.99, 25.42], [-5.12, 4.5, 47.24], [-5.98, 6.7, 47.23], [-7.39, 0.38, 46.28], [-0.01, 8.2, 44.93], [-8.31, 6.46, 43.5], [-6.47, 7.34, 42.11], [-7.39, 0.37, 40.66], [-5.55, 1.24, 39.28], [-4.63, 8.2, 37.84], [-6.47, 7.33, 36.45], [-7.39, 0.37, 35.01], [-0.01, 8.2, 33.62], [-8.32, 6.46, 32.18], [-6.47, 7.33, 30.79], [-7.46, 0.35, 29.44], [0.01, 8.24, 27.95], [-8.26, 6.55, 26.5], [-6.28, 6.6, 24.81], [-6.96, 7.98, 47.24], [-7.83, 1.48, 47.23], [-3.7, 2.12, 46.28], [-5.54, 1.24, 44.93], [-4.62, 8.2, 43.5], [-2.78, 0.37, 42.11], [-3.7, 2.11, 40.66], [-1.86, 2.98, 39.28], [-0.93, 1.24, 37.84], [-2.78, 0.37, 36.45], [-3.7, 2.11, 35.01], [-5.55, 1.24, 33.62], [-4.63, 8.2, 32.18], [-2.78, 0.37, 30.79], [-3.64, 2.14, 29.3], [-5.6, 1.14, 28.14], [-4.82, 8.12, 26.61], [-3.11, 0.87, 25.6], [-3.27, 1.02, 47.24], [-4.14, 3.22, 47.23], [-1.85, 7.34, 46.28], [-3.7, 6.46, 44.93], [-2.78, 4.72, 43.5], [-0.93, 5.6, 42.11], [-1.86, 7.33, 40.66], [-0.01, 8.2, 39.28], [-8.32, 6.46, 37.84], [-0.93, 5.59, 36.45], [-1.86, 7.33, 35.01], [-3.7, 6.46, 33.62], [-2.78, 4.72, 32.18], [-0.93, 5.59, 30.79], [-1.88, 7.32, 29.32], [-3.73, 6.41, 27.92], [-2.76, 4.81, 26.31], [-0.92, 6.01, 24.97], [-1.43, 6.24, 47.24], [-2.29, 8.44, 47.23]], "largest_force_eV_per_A": 0.076}, "run_times": ["structure search with the learned potential PET-MAD and D3 (234 atoms): 756 s on 16 vCPUs (AMD EPYC).", "r²SCAN+rVV10 potentials and edges of a bulk crystal in our DFT code, 2 runs (2 atoms): 3 to 6 s each on 16 vCPUs (AMD EPYC, Intel Xeon).", "HSE06 band edges of a bulk crystal in our DFT code, 2 runs (2 atoms): 4 to 8 s each on 16 vCPUs (AMD EPYC, Intel Xeon).", "r²SCAN+rVV10 relaxation of a slab in our DFT code, 3 runs (90 to 234 atoms): 63 to 986 s each on 16 vCPUs (AMD EPYC).", "r²SCAN+rVV10 single point of a slab in our DFT code, 3 runs (90 to 234 atoms): 37 to 275 s each on 16 vCPUs (AMD EPYC)."]}